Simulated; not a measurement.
{"series": "Single impacts of an atom at 50 eV on fluorinated monoclinic HfO₂(-111), with 18.3 F per nm², along the normal, aimed at a point 0.1 Å from the highest Hf atom", "what_changes": "the projectile", "about": "These values are gathered from the members' own records, and the series may have further members that aren't given here. A pair of members is compared in the methods that have both. The methods disagree on it if two put it in opposite orders, each by more than any stated margin, and it's otherwise too close to tell if one is within that margin. Signs are counted likewise. A percentage is null where the mean size is within the margin. Agreement between methods doesn't show that they're right.", "quantities": [{"quantity": "the share of its energy that the projectile takes away, in %", "methods_and_checks": ["Each value is from one trajectory of a neutral atom into a slab at rest, by Born–Oppenheimer dynamics in VASP in the functional that is named. It hasn't been checked against measurements. The periodic cells are small, which can change what leaves and the damage. Such cells were tested against much larger ones with Ar, on a learned potential. Where either cell lost an atom off its top, both lost as many in about 70%. The counts of broken bonds differed by 28% of their mean. Bonds are judged by distance."], "members": [{"member": "Ne", "note": "In r²SCAN: The Ne is reflected, and keeps 10.15 eV (20.3% of its energy). Knocked off the top: F. Once relaxed, atoms of the slab that have moved by over 1 Å: 2 F (the deepest began 0.7 Å beneath the host's top), of which 1 took a like atom's place. The furthest move is 2.56 Å. Bonds between its remaining atoms that are broken: 3 Hf–O and 2 Hf–F. New ones: 4 Hf–F and 2 Hf–O (2.13 to 2.72 Å).", "r²SCAN": 20.3}, {"member": "Ar", "note": "In r²SCAN: The Ar is reflected, and keeps 8.30 eV (16.6% of its energy). Knocked off the top: F. Once relaxed, atoms of the slab that have moved by over 1 Å: 1 O and 6 F (the deepest began 1.7 Å beneath the host's top), of which 1 took a like atom's place. The furthest move is 2.60 Å. Bonds between its remaining atoms that are broken: 5 Hf–F and 2 Hf–O. New ones: 5 Hf–F and 1 Hf–O (2.11 to 2.55 Å). Its own record lists a doubt.", "r²SCAN": 16.6}, {"member": "Kr", "note": "In r²SCAN: The Kr is reflected, and keeps 4.22 eV (8.4% of its energy). Knocked off the top: F. Once relaxed, atoms of the slab that have moved by over 1 Å: 1 O and 4 F (the deepest began 1.7 Å beneath the host's top), of which 1 took a like atom's place. The furthest move is 2.60 Å. Bonds between its remaining atoms that are broken: 4 Hf–F. New ones: 5 Hf–F and 1 Hf–O (2.10 to 2.83 Å).", "r²SCAN": 8.4}, {"member": "Xe", "note": "In r²SCAN: The Xe is reflected, and keeps 1.79 eV (3.6% of its energy). Nothing else leaves within 550 fs. Once relaxed, atoms of the slab that have moved by over 1 Å: 1 Hf, 1 O and 8 F (the deepest began 1.7 Å beneath the host's top), of which 2 took a like atom's place. The furthest move is 2.92 Å. Bonds between its remaining atoms that are broken: 9 Hf–F and 4 Hf–O. New ones: 6 Hf–F and 1 Hf–O (2.11 to 2.57 Å). Its own record lists a doubt.", "r²SCAN": 3.6}]}, {"quantity": "the projectile's greatest depth beneath the host's highest atom, in Å", "methods_and_checks": ["Each value is from one trajectory of a neutral atom into a slab at rest, by Born–Oppenheimer dynamics in VASP in the functional that is named. It hasn't been checked against measurements."], "members": [{"member": "Ne", "r²SCAN": -1.35}, {"member": "Ar", "note": "Its own record lists a doubt.", "r²SCAN": -1.54}, {"member": "Kr", "r²SCAN": -1.44}, {"member": "Xe", "note": "Its own record lists a doubt.", "r²SCAN": -1.43}]}, {"quantity": "the greatest kinetic energy of any of the slab's atoms, in eV", "methods_and_checks": ["Each value is from one trajectory of a neutral atom into a slab at rest, by Born–Oppenheimer dynamics in VASP in the functional that is named. It hasn't been checked against measurements."], "members": [{"member": "Ne", "r²SCAN": 28.54}, {"member": "Ar", "note": "Its own record lists a doubt.", "r²SCAN": 26.96}, {"member": "Kr", "r²SCAN": 19.83}, {"member": "Xe", "note": "Its own record lists a doubt.", "r²SCAN": 18.41}]}, {"quantity": "the potential energy at the step with the greatest force on the projectile, in eV", "methods_and_checks": ["Single points in VASP on structures from one r²SCAN trajectory for each member, counted from the slab at rest and the projectile far away. All the methods share those structures, and what an impact leaves is partly chance, so their agreement doesn't make a jump between members a trend. No such energy has been checked against a measurement."], "members": [{"member": "Ne", "r²SCAN": 19.84, "r²SCAN+rVV10": 19.75, "PBEsol": 18.89, "RPBE": 19.89, "HSE06": 19.74}, {"member": "Ar", "note": "Its own record lists a doubt.", "r²SCAN": 16.76, "r²SCAN+rVV10": 16.62, "PBEsol": 16.0, "RPBE": 17.16}, {"member": "Kr", "r²SCAN": 19.23, "r²SCAN+rVV10": 18.93, "PBEsol": 18.19, "RPBE": 20.25}, {"member": "Xe", "note": "Its own record lists a doubt.", "r²SCAN": 19.37, "r²SCAN+rVV10": 18.98, "PBEsol": 18.17, "RPBE": 20.36}], "agreement": {"margin": 0.2, "all methods": {"on_each_member's_sign": {"agree": 4, "disagree": 0}, "on_each_pair's_order": {"agree": 3, "disagree": 2, "too_close_to_tell": 1}}, "r²SCAN+rVV10 against r²SCAN": {"on_each_member's_sign": {"agree": 4, "disagree": 0}, "on_each_pair's_order": {"agree": 5, "disagree": 0, "too_close_to_tell": 1}, "mean_difference": -0.23, "mean_absolute_difference_as_percent_of_the_mean_size": 1.2, "mean_absolute_difference_in_changes_between_members_as_percent_of_their_mean_size": 11.3}, "PBEsol against r²SCAN": {"on_each_member's_sign": {"agree": 4, "disagree": 0}, "on_each_pair's_order": {"agree": 5, "disagree": 0, "too_close_to_tell": 1}, "mean_difference": -0.987, "mean_absolute_difference_as_percent_of_the_mean_size": 5.3, "mean_absolute_difference_in_changes_between_members_as_percent_of_their_mean_size": 15.0}, "RPBE against r²SCAN": {"on_each_member's_sign": {"agree": 4, "disagree": 0}, "on_each_pair's_order": {"agree": 3, "disagree": 2, "too_close_to_tell": 1}, "mean_difference": 0.615, "mean_absolute_difference_as_percent_of_the_mean_size": 3.3, "mean_absolute_difference_in_changes_between_members_as_percent_of_their_mean_size": 37.3}}}, {"quantity": "the lasting energy of the relaxed slab and of all that left it, in eV", "methods_and_checks": ["Single points in VASP on structures from one r²SCAN trajectory for each member, counted from the slab at rest and the projectile far away. All the methods share those structures, and what an impact leaves is partly chance, so their agreement doesn't make a jump between members a trend. No such energy has been checked against a measurement. The periodic cells are small, which can change what leaves and the damage. Such cells were tested against much larger ones with Ar, on a learned potential. Where either cell lost an atom off its top, both lost as many in about 70%. The counts of broken bonds differed by 28% of their mean. Bonds are judged by distance."], "members": [{"member": "Ne", "r²SCAN": 8.17, "r²SCAN+rVV10": 8.31, "PBEsol": 8.38, "RPBE": 7.33}, {"member": "Ar", "note": "Its own record lists a doubt.", "r²SCAN": 7.93, "r²SCAN+rVV10": 8.05, "PBEsol": 8.02, "RPBE": 7.28}, {"member": "Kr", "r²SCAN": 7.93, "r²SCAN+rVV10": 8.04, "PBEsol": 8.0, "RPBE": 7.36}, {"member": "Xe", "note": "Its own record lists a doubt.", "r²SCAN": 1.34, "r²SCAN+rVV10": 1.59, "PBEsol": 1.22, "RPBE": 0.11}], "agreement": {"margin": 0.3, "all methods": {"on_each_member's_sign": {"agree": 3, "disagree": 0, "too_close_to_tell": 1}, "on_each_pair's_order": {"agree": 3, "disagree": 0, "too_close_to_tell": 3}}, "r²SCAN+rVV10 against r²SCAN": {"on_each_member's_sign": {"agree": 4, "disagree": 0}, "on_each_pair's_order": {"agree": 3, "disagree": 0, "too_close_to_tell": 3}, "mean_difference": 0.155, "mean_absolute_difference_as_percent_of_the_mean_size": 2.4, "mean_absolute_difference_in_changes_between_members_as_percent_of_their_mean_size": 2.1}, "PBEsol against r²SCAN": {"on_each_member's_sign": {"agree": 4, "disagree": 0}, "on_each_pair's_order": {"agree": 3, "disagree": 0, "too_close_to_tell": 3}, "mean_difference": 0.0625, "mean_absolute_difference_as_percent_of_the_mean_size": 1.9, "mean_absolute_difference_in_changes_between_members_as_percent_of_their_mean_size": 4.9}, "RPBE against r²SCAN": {"on_each_member's_sign": {"agree": 3, "disagree": 0, "too_close_to_tell": 1}, "on_each_pair's_order": {"agree": 3, "disagree": 0, "too_close_to_tell": 3}, "mean_difference": -0.822, "mean_absolute_difference_as_percent_of_the_mean_size": 13.0, "mean_absolute_difference_in_changes_between_members_as_percent_of_their_mean_size": 10.6}}}]}